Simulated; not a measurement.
{"formula": "Sr3Au5", "space_group": "Cmcm", "property": "Bader charges", "method": {"name": "r²SCAN, with Bader's analysis of the density", "program": "our DFT code", "known_error": "In our tests on over 100 crystals, our DFT code's and VASP's mean charges of an element differed by 0.01 e in the median, and by about 0.3 e at most, in perchlorates, where our DFT code's match a calculation with all the electrons."}, "notes": ["Sites are numbered by element in the order of the structure's list, and are given only where an element's atoms differ by 0.05 e or more.", "A Bader charge is not an oxidation state: in a salt it's usually smaller, and in an alloy it also counts how the atoms share the space.", "Our own script averages the atoms' charges, and gives any maximum of the density on a bond between two like atoms of a non-metal or metalloid to those atoms.", "Electrons between the atoms, as in an electride, count as an atom's unless the density has a maximum there.", "The values leave out spin–orbit coupling."], "values": {"mean_charges_e": {"Sr": 1.43, "Au": -0.86}, "charges_of_unlike_sites_e": {"Au1": -1.18, "Au2": -0.75, "Au3": -0.81}, "mean_basin_volumes_Å3": {"Sr": 19.7, "Au": 30.3}}, "structure": {"cell": {"a": 4.613, "b": 11.314, "c": 16.134}, "sites": [["Sr", "4c", 0, 0.1297, 0.25], ["Sr", "8f", 0, 0.4011, 0.0974], ["Au", "4c", 0, 0.8485, 0.25], ["Au", "8f", 0, 0.1057, 0.0433], ["Au", "8f", 0, 0.301, 0.6118]], "relaxed_in": "r²SCAN", "starting_structure": "a guess, made by putting other elements into another crystal's structure, and relaxing or resizing it with learned potentials"}, "ground_state": {"method": "r²SCAN", "program": "our DFT code", "energy_above_hull_meV_per_atom": 3, "magnetic_order": "none"}, "run_times": {"this_property": ["Our DFT code, r²SCAN single point with Bader charges (16 atoms, 288 k-points): 22 s on 16 vCPUs (Intel Xeon)."]}}